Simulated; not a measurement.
{"material": "R-3m RbDyS₂(0001) on Cmcm BaPdS₂(010)", "family": "junctions of semiconductors and insulators", "design": {"substrate": "BaPdS2", "film": "RbDyS2", "fit": 1}, "method": "One abrupt interface between two stoichiometric slabs in vacuum, at 0 K, with the film strained to the substrate. Indices are on the axes of each space group's standard setting. Each crystal was relaxed beforehand in r²SCAN+rVV10 in VASP. The learned potential PET-MAD ranked its faces and endings, and with D3 chose the arrangement, and but for magnetic metals and some other magnets set the film's thinning and inner displacements and each slab's far face, which DFT holds as they are. r²SCAN+rVV10 in our DFT code (PAW, 480 eV, dipole correction) relaxed up to 6 Å on each side of the interface, and the same atoms of each slab alone, for up to three pairs of endings. The values are those of the pair with the highest work of separation less the cost of its two cuts, which is the potential's less what the bare slabs gain in DFT. Band edges are those of the unstrained bulk crystals in HSE06, plus any spin–orbit shift from r²SCAN in VASP, lined up by the atoms' potentials in each slab's middle, and followed to the interface along any field there.", "check_against_measurements": {"summary": "The valence offsets were compared with published measurements on 103 pairs, whatever face was measured, and the conduction offsets on 40, many of them derived from measured gaps. They were 0.91 and 0.93 eV off (root mean square). Half of the valence offsets were within 0.38 eV, but 19 missed by over 1 eV, and the worst by 3.9 eV. Sorted afterwards, those with a face that is said to be made neutral by a partly filled plane, or with a warning of a field, did no better than predicting no change, and those with a gap of over 6 eV were about 1.2 eV off. The work and the dipole are unchecked. About a fifth of the library was added after this comparison: most of its magnets, ordered alloys and semimetals, every crystal of over 24 atoms, and those with Pr, Nd or a noble gas.", "properties": {"valence offset": {"bar": "missed, with a mean error in a change of 0.92 eV, against a bar of 0.35 and 1.76 for predicting no change", "least_change_taken_as_resolved": "0.95 eV"}, "conduction offset": {"bar": "missed, with a mean error in a change of 0.70 eV, against a bar of 0.35 and 1.42 for predicting no change", "least_change_taken_as_resolved": "0.95 eV"}}}, "known_limit": "Where our DFT code holds a lanthanide's 4f shell in the core, it uses pslibrary's PAW files with an added f projector. That projector was set by agreement with VASP, so a repeat in VASP isn't wholly independent.", "warnings": ["The 4f electrons of Dy are held in the core, as for a trivalent atom, by pslibrary's PAW files with an added f projector that was set by agreement with VASP.", "Nothing tests how far the two crystals would react in time, or whether this interface could be grown. Other faces, endings or oxygen contents can give very different values."], "caution": "Some of these results are doubtful; see the notes after them.", "substrate": {"formula": "BaPdS2", "space_group": "Cmcm", "lattice_lengths_A": [6.777, 10.667, 5.605], "face": "(010)", "cells_in_the_ending": 1, "outer_planes_before_relaxing": "Ba, S₂ at 0.6 Å, Pd₂ at 1.6 Å, S₂ at 2.6 Å", "on_the_relaxed_bare_face": "each element's outermost atom lies at a depth of 0.0 Å for Ba, 0.4 Å for S and 1.4 Å for Pd", "hse06_gap_eV": 1.2, "r2scan_rvv10_gap_without_spin_orbit_coupling_eV": 0.33, "spin_orbit_coupling_included": true, "bare_ionisation_energy_eV": 4.15, "bare_electron_affinity_eV": 2.95}, "film": {"formula": "RbDyS2", "space_group": "R-3m", "lattice_lengths_A": [4.041, 4.041, 22.827], "face": "(0001)", "cells_in_the_ending": 2, "outer_planes_before_relaxing": "Rb, S₂ at 2.3 Å", "on_the_relaxed_bare_face": "each element's outermost atom lies at a depth of 0.0 Å for Rb, 2.0 Å for S and 3.5 Å for Dy", "note": "The lattice lengths are the unstrained crystal's, and the bare levels the strained film's.", "hse06_gap_eV": 3.14, "r2scan_rvv10_gap_without_spin_orbit_coupling_eV": 2.6, "spin_orbit_coupling_included": true, "bare_ionisation_energy_eV": 2.15, "bare_electron_affinity_eV": -0.99}, "fit": "8 cells of RbDyS₂(0001) on 3 of BaPdS₂(010), with [1-100] along [100], in 114.0 Å² and 216 atoms; the film is strained by +4.0% and −3.2% in the plane and −0.2% along its normal", "values": {"valence_offset_eV": 0.46, "conduction_offset_eV": 2.4, "work_of_separation_J_per_m2": 0.57, "shortest_distance_across_A": 3.09, "interface_dipole_eV": -1.54, "alignment": "staggered (type II), with the lower conduction edge in BaPdS₂ and the higher valence edge in RbDyS₂"}, "standard_errors": {}, "definitions": {"valence_offset_eV": "The film's valence edge less the substrate's.", "conduction_offset_eV": "The film's conduction edge less the substrate's.", "work_of_separation_J_per_m2": "The energy to part the interface into two relaxed slabs, with the film still strained.", "shortest_distance_across_A": "The shortest distance between an atom of the substrate and one of the film.", "interface_dipole_eV": "How far joining raises the film's levels against the substrate's, from where a common vacuum level puts them."}, "search": ["the learned potential PET-MAD, with D3's dispersion, relaxed 32 placings, and has a work of separation of 0.62 J/m² for this one", "BaPdS₂ ends, before relaxing and in one cell of its face, in Ba, S₂ at 0.6 Å, Pd₂ at 1.6 Å, S₂ at 2.6 Å", "RbDyS₂(0001) is made neutral by a partly filled outer plane, and ends, before relaxing and in 2 cells of its face, in Rb, S₂ at 2.3 Å", "the potential has no spin, and was given Y in place of Dy"], "other_endings": [], "bonding": "shortest distance across 3.09 Å (Rb–S, the film's atom first); contacts within 1.17 times their covalent radii and 0.7 Å of both atoms' shortest: Rb–S 7.0 per nm² at 3.09–3.54 Å, Rb–Pd 4.4 per nm² at 3.37–3.83 Å, S–Ba 1.8 per nm² at 3.61–3.69 Å, Rb–Ba 3.5 per nm² at 3.77–3.91 Å", "structure": {"cell_A": [[0.0, 6.777, 0.0], [-16.814, 0.0, 0.0], [0.0, 0.0, 61.44]], "symbols": "Ba S S Pd Pd S S Ba Ba S S Pd Pd S S Ba Ba S S Pd Pd S S Ba Ba S S Pd Pd S S Ba Ba S S Pd Pd S S Ba Ba S S Pd Pd S S Ba Ba S S Pd Pd S S Ba Ba S S Pd Pd S S Ba Ba S S Pd Pd S S Ba Ba S S Pd Pd S S Ba Ba S S Pd Pd S S Ba Ba S S Pd Pd S S Ba Ba S S Pd Pd S S Ba Ba S S Pd Pd S S Ba Ba S S Pd Pd S S Ba Rb S S Dy Dy S S Rb Rb S S Dy Dy S S Rb Rb S S Dy Dy S S Rb Rb S S Dy Dy S S Rb Rb S S Dy Dy S S Rb Rb S S Dy Dy S S Rb Rb S S Dy Dy S S Rb Rb S S Dy Dy S S Rb Rb S S Dy Dy S S Rb Rb S S Dy Dy S S Rb Rb S S Dy Dy S S Rb Rb S S Dy Dy S S Rb", "substrate_atoms": 120, "positions_from_the_learned_potential_A": [[-9.81, 3.39, 6.56], [-7.01, 1.62, 6.9], [-7.01, 5.17, 6.9], [-8.4, 0.01, 7.95], [-11.21, 0.01, 7.95], [-9.81, 5.17, 9.02], [-9.81, 1.62, 9.02], [-7.0, 3.39, 9.59], [-9.81, 0.0, 11.72], [-7.01, 5.0, 12.3], [-7.01, 1.78, 12.3], [-8.41, 3.39, 13.32], [-11.21, 3.39, 13.32], [-9.81, 1.78, 14.35], [-9.81, 5.0, 14.35], [-7.01, 0.0, 14.93], [-9.81, 3.39, 17.05], [-7.01, 1.61, 17.63], [-7.01, 5.17, 17.63], [-8.41, 0.0, 18.66], [-11.21, 0.0, 18.66], [-9.81, 5.17, 19.69], [-9.81, 1.61, 19.69], [-7.01, 3.39, 20.26], [-9.81, 0.0, 22.39], [-7.01, 5.0, 22.96], [-7.01, 1.78, 22.96], [-8.41, 3.39, 23.99], [-11.21, 3.39, 23.99], [-9.81, 1.78, 25.02], [-9.81, 5.0, 25.02], [-7.01, 0.0, 25.6], [-9.82, 3.38, 27.68], [-7.01, 1.62, 28.32], [-7.01, 5.13, 28.33], [-8.42, 6.77, 29.32], [-11.22, 0.0, 29.32], [-9.85, 5.13, 30.31], [-9.82, 1.64, 30.33], [-7.01, 3.35, 30.9], [-4.21, 3.39, 6.56], [-1.4, 1.62, 6.9], [-1.4, 5.17, 6.9], [-2.8, 0.01, 7.95], [-5.61, 0.01, 7.95], [-4.2, 5.17, 9.02], [-4.2, 1.62, 9.02], [-1.4, 3.39, 9.59], [-4.2, 0.0, 11.72], [-1.4, 5.0, 12.3], [-1.4, 1.78, 12.3], [-2.8, 3.39, 13.32], [-5.6, 3.39, 13.32], [-4.2, 1.78, 14.35], [-4.2, 5.0, 14.35], [-1.4, 0.0, 14.93], [-4.2, 3.39, 17.05], [-1.4, 1.61, 17.63], [-1.4, 5.17, 17.63], [-2.8, 0.0, 18.66], [-5.6, 0.0, 18.66], [-4.2, 5.17, 19.69], [-4.2, 1.61, 19.69], [-1.4, 3.39, 20.26], [-4.2, 0.0, 22.39], [-1.4, 5.0, 22.96], [-1.4, 1.78, 22.96], [-2.8, 3.39, 23.99], [-5.6, 3.39, 23.99], [-4.2, 1.78, 25.02], [-4.2, 5.0, 25.02], [-1.4, 0.0, 25.6], [-4.19, 3.38, 27.67], [-1.36, 1.65, 28.33], [-1.36, 5.15, 28.32], [-2.77, 0.0, 29.34], [-5.58, 6.77, 29.3], [-4.17, 5.12, 30.28], [-4.19, 1.65, 30.3], [-1.47, 3.41, 30.92], [-15.42, 3.39, 6.56], [-12.61, 1.62, 6.9], [-12.61, 5.17, 6.9], [-14.01, 0.01, 7.95], [-0.0, 0.01, 7.95], [-15.41, 5.17, 9.02], [-15.41, 1.62, 9.02], [-12.61, 3.39, 9.59], [-15.41, 0.0, 11.72], [-12.61, 5.0, 12.3], [-12.61, 1.78, 12.3], [-14.01, 3.39, 13.32], [0.0, 3.39, 13.32], [-15.41, 1.78, 14.35], [-15.41, 5.0, 14.35], [-12.61, 0.0, 14.93], [-15.41, 3.39, 17.05], [-12.61, 1.61, 17.63], [-12.61, 5.17, 17.63], [-14.01, 0.0, 18.66], [0.0, 0.0, 18.66], [-15.41, 5.17, 19.69], [-15.41, 1.61, 19.69], [-12.61, 3.39, 20.26], [-15.41, 0.0, 22.39], [-12.61, 5.0, 22.96], [-12.61, 1.78, 22.96], [-14.01, 3.39, 23.99], [0.0, 3.39, 23.99], [-15.41, 1.78, 25.02], [-15.41, 5.0, 25.02], [-12.61, 0.0, 25.6], [-15.41, 3.39, 27.73], [-12.62, 1.64, 28.3], [-12.63, 5.15, 28.3], [-14.02, 0.01, 29.32], [-16.77, 0.01, 29.32], [-15.38, 5.16, 30.41], [-15.38, 1.63, 30.41], [-12.58, 3.4, 30.89], [-4.69, 6.23, 54.88], [-4.69, 1.76, 52.82], [-6.79, 5.15, 52.83], [-4.69, 4.04, 51.37], [-6.79, 0.68, 51.35], [-4.69, 6.33, 49.88], [-6.79, 2.97, 49.88], [-6.78, 5.28, 47.57], [-4.68, 1.89, 47.57], [-6.78, 0.74, 45.24], [-4.68, 4.13, 45.24], [-6.78, 3.02, 43.77], [-4.68, 6.41, 43.77], [-6.78, 5.3, 42.31], [-4.68, 1.91, 42.31], [-4.68, 4.15, 39.98], [-6.78, 0.76, 39.98], [-4.67, 6.49, 37.7], [-6.79, 3.12, 37.75], [-4.68, 2.03, 36.26], [-6.78, 5.38, 36.22], [-4.7, 4.26, 34.76], [-6.79, 0.97, 34.85], [-4.68, 6.73, 32.87], [-8.89, 6.23, 54.88], [-8.89, 1.76, 52.82], [-10.99, 5.15, 52.83], [-8.89, 4.04, 51.37], [-10.99, 0.68, 51.35], [-8.89, 6.33, 49.88], [-10.99, 2.97, 49.88], [-10.99, 5.28, 47.57], [-8.89, 1.89, 47.57], [-10.99, 0.74, 45.24], [-8.89, 4.13, 45.24], [-10.99, 3.02, 43.77], [-8.89, 6.41, 43.77], [-10.99, 5.3, 42.31], [-8.89, 1.91, 42.31], [-8.89, 4.15, 39.98], [-10.99, 0.76, 39.98], [-8.91, 6.48, 37.7], [-11.01, 3.13, 37.71], [-8.9, 2.03, 36.25], [-10.99, 5.37, 36.15], [-8.84, 4.26, 34.75], [-11.02, 0.95, 34.81], [-8.9, 6.73, 32.83], [-13.09, 6.23, 54.88], [-13.09, 1.76, 52.82], [-15.19, 5.15, 52.83], [-13.1, 4.04, 51.37], [-15.2, 0.68, 51.35], [-13.09, 6.33, 49.88], [-15.19, 2.97, 49.88], [-15.19, 5.28, 47.57], [-13.09, 1.89, 47.57], [-15.19, 0.74, 45.24], [-13.09, 4.13, 45.24], [-15.19, 3.02, 43.77], [-13.09, 6.41, 43.77], [-15.19, 5.3, 42.31], [-13.09, 1.91, 42.31], [-13.09, 4.15, 39.98], [-15.19, 0.76, 39.98], [-13.1, 6.46, 37.65], [-15.19, 3.13, 37.7], [-13.1, 2.02, 36.21], [-15.19, 5.36, 36.12], [-13.07, 4.26, 34.61], [-15.19, 0.94, 34.81], [-13.17, 6.77, 32.62], [-0.48, 6.23, 54.88], [-0.48, 1.76, 52.82], [-2.58, 5.15, 52.83], [-0.48, 4.04, 51.37], [-2.59, 0.68, 51.35], [-0.48, 6.33, 49.88], [-2.58, 2.97, 49.88], [-2.58, 5.28, 47.57], [-0.48, 1.89, 47.57], [-2.58, 0.74, 45.24], [-0.48, 4.13, 45.24], [-2.58, 3.02, 43.77], [-0.48, 6.41, 43.77], [-2.58, 5.3, 42.31], [-0.48, 1.91, 42.31], [-0.48, 4.15, 39.98], [-2.58, 0.76, 39.98], [-0.47, 6.46, 37.66], [-2.56, 3.13, 37.73], [-0.47, 2.02, 36.22], [-2.58, 5.37, 36.17], [-0.52, 4.26, 34.63], [-2.55, 0.95, 34.82], [-0.42, 6.77, 32.67]], "relaxed_positions_A": [[-9.81, 3.39, 6.56], [-7.01, 1.62, 6.9], [-7.01, 5.17, 6.9], [-8.4, 0.01, 7.95], [-11.21, 0.01, 7.95], [-9.81, 5.17, 9.02], [-9.81, 1.62, 9.02], [-7.0, 3.39, 9.59], [-9.81, 0.0, 11.72], [-7.01, 5.0, 12.3], [-7.01, 1.78, 12.3], [-8.41, 3.39, 13.32], [-11.21, 3.39, 13.32], [-9.81, 1.78, 14.35], [-9.81, 5.0, 14.35], [-7.01, 0.0, 14.93], [-9.81, 3.39, 17.05], [-7.01, 1.61, 17.63], [-7.01, 5.17, 17.63], [-8.41, 0.0, 18.66], [-11.21, 0.0, 18.66], [-9.81, 5.17, 19.69], [-9.81, 1.61, 19.69], [-7.01, 3.39, 20.26], [-9.81, 0.0, 22.39], [-7.01, 5.0, 22.96], [-7.01, 1.78, 22.96], [-8.41, 3.39, 23.99], [-11.21, 3.39, 23.99], [-9.81, 1.78, 25.02], [-9.81, 5.0, 25.02], [-7.01, 0.0, 25.6], [-9.82, 3.39, 27.71], [-7.01, 1.63, 28.36], [-7.01, 5.14, 28.37], [-8.42, 6.77, 29.31], [-11.22, 0.01, 29.3], [-9.85, 5.14, 30.28], [-9.83, 1.65, 30.29], [-6.99, 3.37, 31.04], [-4.21, 3.39, 6.56], [-1.4, 1.62, 6.9], [-1.4, 5.17, 6.9], [-2.8, 0.01, 7.95], [-5.61, 0.01, 7.95], [-4.2, 5.17, 9.02], [-4.2, 1.62, 9.02], [-1.4, 3.39, 9.59], [-4.2, 0.0, 11.72], [-1.4, 5.0, 12.3], [-1.4, 1.78, 12.3], [-2.8, 3.39, 13.32], [-5.6, 3.39, 13.32], [-4.2, 1.78, 14.35], [-4.2, 5.0, 14.35], [-1.4, 0.0, 14.93], [-4.2, 3.39, 17.05], [-1.4, 1.61, 17.63], [-1.4, 5.17, 17.63], [-2.8, 0.0, 18.66], [-5.6, 0.0, 18.66], [-4.2, 5.17, 19.69], [-4.2, 1.61, 19.69], [-1.4, 3.39, 20.26], [-4.2, 0.0, 22.39], [-1.4, 5.0, 22.96], [-1.4, 1.78, 22.96], [-2.8, 3.39, 23.99], [-5.6, 3.39, 23.99], [-4.2, 1.78, 25.02], [-4.2, 5.0, 25.02], [-1.4, 0.0, 25.6], [-4.19, 3.38, 27.69], [-1.37, 1.64, 28.35], [-1.36, 5.15, 28.35], [-2.77, 0.01, 29.31], [-5.59, 6.77, 29.31], [-4.16, 5.12, 30.25], [-4.18, 1.65, 30.27], [-1.44, 3.41, 31.03], [-15.42, 3.39, 6.56], [-12.61, 1.62, 6.9], [-12.61, 5.17, 6.9], [-14.01, 0.01, 7.95], [-0.0, 0.01, 7.95], [-15.41, 5.17, 9.02], [-15.41, 1.62, 9.02], [-12.61, 3.39, 9.59], [-15.41, 0.0, 11.72], [-12.61, 5.0, 12.3], [-12.61, 1.78, 12.3], [-14.01, 3.39, 13.32], [0.0, 3.39, 13.32], [-15.41, 1.78, 14.35], [-15.41, 5.0, 14.35], [-12.61, 0.0, 14.93], [-15.41, 3.39, 17.05], [-12.61, 1.61, 17.63], [-12.61, 5.17, 17.63], [-14.01, 0.0, 18.66], [0.0, 0.0, 18.66], [-15.41, 5.17, 19.69], [-15.41, 1.61, 19.69], [-12.61, 3.39, 20.26], [-15.41, 0.0, 22.39], [-12.61, 5.0, 22.96], [-12.61, 1.78, 22.96], [-14.01, 3.39, 23.99], [0.0, 3.39, 23.99], [-15.41, 1.78, 25.02], [-15.41, 5.0, 25.02], [-12.61, 0.0, 25.6], [-15.4, 3.39, 27.76], [-12.62, 1.65, 28.32], [-12.62, 5.16, 28.33], [-14.02, 0.02, 29.3], [-16.78, 0.01, 29.32], [-15.38, 5.17, 30.37], [-15.39, 1.64, 30.38], [-12.55, 3.42, 31.01], [-4.69, 6.23, 54.83], [-4.69, 1.76, 52.77], [-6.8, 5.15, 52.78], [-4.7, 4.03, 51.32], [-6.8, 0.68, 51.3], [-4.69, 6.33, 49.83], [-6.8, 2.97, 49.83], [-6.79, 5.28, 47.52], [-4.69, 1.89, 47.52], [-6.79, 0.74, 45.19], [-4.69, 4.13, 45.19], [-6.79, 3.02, 43.72], [-4.69, 6.41, 43.72], [-6.79, 5.29, 42.26], [-4.69, 1.9, 42.26], [-4.69, 4.15, 39.92], [-6.79, 0.76, 39.92], [-4.68, 6.46, 37.6], [-6.8, 3.11, 37.66], [-4.68, 2.03, 36.2], [-6.79, 5.37, 36.14], [-4.72, 4.24, 34.66], [-6.8, 0.97, 34.78], [-4.69, 6.74, 32.83], [-8.9, 6.23, 54.83], [-8.9, 1.76, 52.77], [-11.0, 5.15, 52.78], [-8.9, 4.03, 51.32], [-11.0, 0.68, 51.3], [-8.9, 6.33, 49.83], [-11.0, 2.97, 49.83], [-11.0, 5.28, 47.52], [-8.89, 1.89, 47.52], [-11.0, 0.74, 45.19], [-8.89, 4.13, 45.19], [-11.0, 3.02, 43.72], [-8.89, 6.41, 43.72], [-11.0, 5.29, 42.26], [-8.89, 1.9, 42.26], [-8.89, 4.15, 39.92], [-11.0, 0.76, 39.92], [-8.92, 6.46, 37.58], [-11.02, 3.12, 37.61], [-8.91, 2.03, 36.19], [-10.99, 5.36, 36.07], [-8.84, 4.24, 34.62], [-11.03, 0.95, 34.73], [-8.9, 6.75, 32.79], [-13.1, 6.23, 54.83], [-13.1, 1.76, 52.77], [-15.2, 5.15, 52.78], [-13.1, 4.03, 51.32], [-15.21, 0.68, 51.3], [-13.1, 6.33, 49.83], [-15.2, 2.97, 49.83], [-15.2, 5.28, 47.52], [-13.1, 1.89, 47.52], [-15.2, 0.74, 45.19], [-13.1, 4.13, 45.19], [-15.2, 3.02, 43.72], [-13.1, 6.41, 43.72], [-15.2, 5.29, 42.26], [-13.1, 1.9, 42.26], [-13.1, 4.15, 39.92], [-15.2, 0.76, 39.92], [-13.11, 6.44, 37.54], [-15.19, 3.13, 37.6], [-13.1, 2.01, 36.15], [-15.2, 5.36, 36.05], [-13.07, 4.24, 34.49], [-15.19, 0.94, 34.74], [-13.17, 6.78, 32.6], [-0.49, 6.23, 54.83], [-0.49, 1.76, 52.77], [-2.59, 5.15, 52.78], [-0.49, 4.03, 51.32], [-2.6, 0.68, 51.3], [-0.49, 6.33, 49.83], [-2.59, 2.97, 49.83], [-2.59, 5.28, 47.52], [-0.49, 1.89, 47.52], [-2.59, 0.74, 45.19], [-0.49, 4.13, 45.19], [-2.59, 3.02, 43.72], [-0.49, 6.41, 43.72], [-2.59, 5.29, 42.26], [-0.49, 1.9, 42.26], [-0.49, 4.15, 39.92], [-2.59, 0.76, 39.92], [-0.47, 6.44, 37.55], [-2.57, 3.12, 37.63], [-0.48, 2.02, 36.16], [-2.59, 5.37, 36.09], [-0.53, 4.24, 34.52], [-2.56, 0.96, 34.74], [-0.42, 6.78, 32.65]], "largest_force_eV_per_A": 0.021}, "notes_on_the_results": {"warnings": ["RbDyS₂'s bare levels, and so the dipole, are those of its partly filled plane, and may be far from a real surface's. So may the line-up, where the crystals hardly bond."]}, "run_times": ["structure search with the learned potential PET-MAD and D3 (216 atoms): 300 s on 16 vCPUs (AMD EPYC).", "r²SCAN+rVV10 potentials and edges of a bulk crystal in our DFT code, 2 runs (4 to 8 atoms): 4 to 9 s each on 16 vCPUs (AMD EPYC, Intel Xeon).", "HSE06 band edges of a bulk crystal in our DFT code (8 atoms): 12 s on 16 vCPUs (AMD EPYC).", "HSE06 band edges of a bulk crystal in our DFT code (4 atoms): 16 s on 16 vCPUs (AMD EPYC).", "r²SCAN+rVV10 relaxation of a slab in our DFT code (216 atoms): 921 s on 60 vCPUs (Intel Xeon).", "r²SCAN+rVV10 single point of a slab in our DFT code (216 atoms): 320 s on 60 vCPUs (Intel Xeon).", "r²SCAN+rVV10 relaxation of a slab in our DFT code, 2 runs (96 to 120 atoms): 151 to 385 s each on 16 vCPUs (AMD EPYC, Intel Xeon).", "r²SCAN+rVV10 single point of a slab in our DFT code, 2 runs (96 to 120 atoms): 128 to 301 s each on 16 vCPUs (AMD EPYC)."]}